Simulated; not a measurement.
{"material": "Pbca ZnSb(100) on I4/mmm KrF₂(101)", "family": "junctions of semiconductors and insulators", "design": {"substrate": "KrF2", "film": "ZnSb", "fit": 1}, "method": "Our DFT code. r²SCAN+rVV10 with PAW at 480 eV and a dipole correction, on two stoichiometric slabs that meet at one interface, in vacuum. A metal's slab is about 12 Å thick, and another's about 18 to 22 Å, or less in the densest crystals. The learned potential PET-MAD, with D3, thins the strained film, relaxes each slab's far face, and searches the placings of a few stored endings. It moves a magnetic metal, and some other magnets, only as a whole, and those thin as a usual metal does. For up to three pairs of endings, DFT then relaxes up to 6 Å on each side of the interface, with the rest of the film rigid, and the same atoms of each slab alone. The values are those of the pair with the highest work of separation less the cost of its two cuts, which is the potential's less what the bare slabs gain in DFT. Band edges are the unstrained bulk crystals' in HSE06, plus spin–orbit shifts from r²SCAN in VASP where an element is as heavy as Cu (in a magnet, only with Se, Br, Te or I). They are lined up by the atoms' potentials in each slab's middle, and followed to the interface along any field there. Where a metal's carriers enter r²SCAN's own bands, they are read just behind the relaxed atoms. The crystals were relaxed once beforehand in VASP's r²SCAN+rVV10, and PET-MAD ranked their faces.", "check_against_measurements": {"summary": "The valence offsets were compared with published measurements on 103 pairs, whatever face was measured, and the conduction offsets on 40, many of them derived from measured gaps. They were 0.91 and 0.93 eV off (root mean square). Half of the valence offsets were within 0.38 eV, but 19 missed by over 1 eV, and the worst by 3.9 eV. Sorted afterwards, those with a face that is said to be made neutral by a partly filled plane, or with a warning of a field, did no better than predicting no change, and those with a gap of over 6 eV were about 1.2 eV off. The work and the dipole are unchecked. About a fifth of the library was added after this comparison: most of its magnets, ordered alloys and semimetals, every crystal of over 24 atoms, and those with Pr, Nd or a noble gas.", "properties": {"valence offset": {"bar": "missed, with a mean error in a change of 0.92 eV, against a bar of 0.35 and 1.76 for predicting no change", "least_change_taken_as_resolved": "0.95 eV"}, "conduction offset": {"bar": "missed, with a mean error in a change of 0.70 eV, against a bar of 0.35 and 1.42 for predicting no change", "least_change_taken_as_resolved": "0.95 eV"}}}, "known_limit": "Our DFT code often warns that a k-mesh, which is shifted off Γ, lacks the crystal's symmetry. For 107 bulk crystals with that warning, the HSE06 gaps were within 0.1 eV of VASP's. Its effect on the slabs is untested.", "no_result": "In the learned potential PET-MAD the two crystals' atoms mix at once, so the search found no abrupt interface.", "run_times": ["HSE06 band edges of a bulk crystal in our DFT code, 2 runs (3 to 16 atoms): 5 to 23 s each on 16 vCPUs (AMD EPYC).", "r²SCAN+rVV10 potentials and edges of a bulk crystal in our DFT code, 2 runs (3 to 16 atoms): 4 to 7 s each on 16 vCPUs (AMD EPYC)."]}